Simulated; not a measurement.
{"subject": "Diffusion of B as an interstitial along the Σ5 (210)[001] symmetric tilt boundary of Al3Sc (L12)", "series": ["Interstitials diffusing along the Σ5 (210)[001] symmetric tilt boundary of Al3Sc (L12), in which the moving element changes", "Diffusion of B as an interstitial along grain boundaries of Al3Sc (L12), in which the boundary changes"], "method": "Plane-wave PAW r²SCAN, at a cutoff of 330 eV, with no spin–orbit coupling, zero-point energy, tunnelling or entropy. The periodic cell has 168 sites and one defect, 9.1 Å from its images. Its size is fixed, as are the atoms at its second boundary, 13.2 Å away. The perfect crystal's cell has 108 sites, and meshes that are about as dense. A learned potential proposed the defect's forms and the hops between them, some of several atoms at once, within about 4.5 Å of the boundary. An optimiser of ours then relaxed on r²SCAN's forces the forms that might be lowest, and the forms and saddles of the lowest routes, aiming at 0.03 eV/Å, on 3 k-points and with a Gaussian smearing of 0.25 eV. Those runs had no spin. Hops in which atoms pass from site to site in a ring round the cell, or that take an antisite about half its width from the rest of the defect, were left out. Each relaxed hop was traced from end to end, in steps that move no atom by more than about 1 Å, so a short one may have no points but its ends and its top. No frequencies were calculated. Each energy is a single point on 18 k-points, with a search for lower electronic states, extrapolated from a smearing of 0.15 eV. There the program solves a few k-points and interpolates to the rest, and the search's trials take a coarser mesh. The other methods are such single points on r²SCAN's deciding structures, on 18 k-points, scaled to their own volume of Al3Sc: PBEsol (300 eV, lengths × 0.9961) and RPBE (300 eV, lengths × 1.0128). Lengths, charges and moments are r²SCAN's. A route is a chain of hops that carries B on without end, at least partly along the named direction, and its migration barrier is its highest point over that defect's lowest form. Each migration barrier counts from the lowest state in its own cell, so where the boundary binds the mover it can have a higher one than the crystal and still carry more.", "known_errors": "In random cases without a gap, a second search, twice as hard and on another potential, changed the easiest direction's value by 0.03 eV on average (2% of the mean value), and by over 0.1 eV in 4 of 32, and the other direction's by 0.02 eV on average (1% of the mean value), and by over 0.1 eV in 3 of 32. In tests, mostly of metals' grain boundaries, a new search in a cell of about twice the area changed the easiest direction's value by 0.15 eV on average (8% of the mean value), and by over 0.1 eV in 7 of 12, and the other direction's by 0.13 eV on average (6% of the mean value), and by over 0.1 eV in 3 of 11. One ordered boundary or interface at 0 K isn't a real one, which is more disordered and has many routes.", "lab_check": "Too few measurements could be compared to pass or fail our migration barriers in conducting compounds. The mean error of r²SCAN was 1.56 eV for 3 loosely measured activation energies of guests in films of TiN (205% of their size, with all of ours too high). Such measurements disagree widely, and a film may have open gaps between its grains.", "clean_boundary": {"method": "r²SCAN", "crystal": "L12", "sigma": 5, "disorientation_deg": 36.87, "energy_J_m2": 0.9, "excess_volume_A": 0.41, "work_of_separation_J_m2": 2.28, "roomiest_hole_radius_A": 2.34, "roomiest_hole_radius_in_the_bulk_A": 2.04, "repeat_in_coincidence_cells": 1, "found_by": "A search of 1,721 trials on interatomic potentials, ranked by the learned PET-MAD, varied the grains' slide, the boundary's number of atoms and its repeat, at the crystal's composition. r²SCAN relaxed the lowest candidates, and this is the lowest of those that ended soundly, or the simplest that ties with it. Another form lies within 3% of its energy."}, "in_the_perfect_crystal": [{"defect": "B as an interstitial", "searched": {"PET-MAD": {"starts": 25, "forms": 2, "paths": 8}, "r²SCAN": {"forms": 2, "paths": 1}}, "forms": [{"form": "A", "B": {"neighbours_A": {"Al": [2.08, 2.08, 2.08, 2.08], "Sc": [2.21, 2.21]}, "next_atom_beyond_those_A": 3.59, "Voronoi_volume_A3": 9.5, "Bader_charge_e": -3.5}, "over_the_lowest_form_eV": {"r²SCAN": 0.0}}, {"form": "B", "B": {"neighbours_A": {"Al": [2.02, 2.25, 2.25, 2.25, 2.25]}, "next_atom_beyond_those_A": 2.95, "Voronoi_volume_A3": 11.6}, "atoms_between_sites": ["Al", "B"], "host_atoms_well_off_their_sites": 1, "over_the_lowest_form_eV": {"r²SCAN": 0.64}}], "main_hops": [{"hop": 1, "between_forms": ["A", "B"], "atoms_that_move_A": [["B", 2.32], ["Al", 0.92]], "B_at_the_top": {"neighbours_A": {"Al": [1.96, 1.96]}, "next_atom_beyond_those_A": 2.31, "Voronoi_volume_A3": 11.0, "Bader_charge_e": -2.91}, "top_over_its_two_ends_eV": {"r²SCAN": [1.74, 1.09]}, "top_over_the_lowest_form_eV": {"r²SCAN": 1.74}}], "lowest_route_in_any_direction": {"hops_in_a_repeat": 2, "repeat_A": 4.09, "highest_hop": 1, "migration_barrier_eV": {"r²SCAN": 1.74, "PBEsol": 1.64, "RPBE": 1.57}}}], "at_the_boundary": [{"defect": "B as an interstitial", "searched": {"PET-MAD": {"starts": 75, "forms": 15, "paths": 205}, "r²SCAN": {"forms": 4, "paths": 8, "further_tops_looked_at": 5}}, "forms": [{"form": "A", "B": {"height_A": 0.91, "neighbours_A": {"Al": [2.34, 2.35, 2.54, 2.55, 2.56, 2.56], "Sc": [2.42, 2.55, 2.61]}, "next_atom_beyond_those_A": 3.2, "Voronoi_volume_A3": 12.3}, "over_the_lowest_form_eV": {"r²SCAN": 0.0}}, {"form": "B", "B": {"height_A": 0.62, "neighbours_A": {"Al": [2.23, 2.34, 2.48, 2.56, 2.62], "Sc": [2.49, 2.53, 2.56]}, "next_atom_beyond_those_A": 3.01, "Voronoi_volume_A3": 12.6}, "over_the_lowest_form_eV": {"r²SCAN": 0.06}}, {"form": "C", "B": {"height_A": 0.81, "neighbours_A": {"Al": [2.13, 2.14, 2.23, 2.26, 2.53], "Sc": [2.29, 2.29]}, "next_atom_beyond_those_A": 3.75, "Voronoi_volume_A3": 10.5}, "over_the_lowest_form_eV": {"r²SCAN": 0.29}}, {"form": "D", "B": {"height_A": 0.87, "neighbours_A": {"Al": [2.17, 2.26, 2.29, 2.38, 2.47, 2.67], "Sc": [2.62, 2.74]}, "next_atom_beyond_those_A": 3.34, "Voronoi_volume_A3": 13.0}, "atoms_between_sites": ["Al", "Al", "B"], "host_atoms_well_off_their_sites": 1, "over_the_lowest_form_eV": {"r²SCAN": 0.42}}], "main_hops": [{"hop": 1, "between_forms": ["B", "D"], "atoms_that_move_A": [["B", 2.73], ["Al", 1.88]], "B_at_the_top": {"height_A": 0.29, "neighbours_A": {"Al": [2.23, 2.26, 2.32, 2.37, 2.63, 2.64], "Sc": [2.51]}, "next_atom_beyond_those_A": 3.32, "Voronoi_volume_A3": 13.9}, "top_over_its_two_ends_eV": {"r²SCAN": [0.58, 0.21]}, "top_over_the_lowest_form_eV": {"r²SCAN": 0.63}}, {"hop": 2, "between_forms": ["B", "D"], "atoms_that_move_A": [["B", 2.36], ["Al", 1.69]], "B_at_the_top": {"height_A": 0.29, "neighbours_A": {"Al": [2.23, 2.26, 2.32, 2.37, 2.62, 2.65], "Sc": [2.51]}, "next_atom_beyond_those_A": 3.32, "Voronoi_volume_A3": 13.9}, "top_over_its_two_ends_eV": {"r²SCAN": [0.59, 0.22]}, "top_over_the_lowest_form_eV": {"r²SCAN": 0.64}}, {"hop": 3, "between_forms": ["D", "C"], "atoms_that_move_A": [["Al", 1.85], ["B", 1.59]], "B_at_the_top": {"height_A": 0.92, "neighbours_A": {"Al": [2.1, 2.14, 2.25, 2.53], "Sc": [2.35, 2.53]}, "next_atom_beyond_those_A": 2.77, "Voronoi_volume_A3": 12.8}, "top_over_its_two_ends_eV": {"r²SCAN": [0.35, 0.49]}, "top_over_the_lowest_form_eV": {"r²SCAN": 0.78}}, {"hop": 4, "between_forms": ["B", "C"], "atoms_that_move_A": [["B", 3.45]], "B_at_the_top": {"height_A": 0.29, "neighbours_A": {"Al": [2.03, 2.06, 2.08, 2.63], "Sc": [2.26, 2.53]}, "next_atom_beyond_those_A": 2.99, "Voronoi_volume_A3": 11.8}, "top_over_its_two_ends_eV": {"r²SCAN": [1.16, 0.93]}, "top_over_the_lowest_form_eV": {"r²SCAN": 1.22}}], "lowest_route_along_[001]": {"hops_in_a_repeat": 4, "repeat_A": {"[001]": 4.09, "[1-20]": 0.0}, "highest_hop": 3, "migration_barrier_eV": {"r²SCAN": 0.78, "PBEsol": 0.75, "RPBE": 0.62}}, "lowest_route_along_[1-20]": {"hops_in_a_repeat": 6, "repeat_A": {"[001]": 8.17, "[1-20]": 9.14}, "highest_hop": 4, "migration_barrier_eV": {"r²SCAN": 1.22, "PBEsol": 1.26, "RPBE": 1.03}}}], "result": {"in the perfect crystal": {"migration_barrier_eV": {"r²SCAN": 1.74, "PBEsol": 1.64, "RPBE": 1.57}}, "along [001]": {"migration_barrier_eV": {"r²SCAN": 0.78, "PBEsol": 0.75, "RPBE": 0.62}}, "along [1-20]": {"migration_barrier_eV": {"r²SCAN": 1.22, "PBEsol": 1.26, "RPBE": 1.03}}, "segregation_energy_eV_negative_if_bound": {"r²SCAN": -0.89, "PBEsol": -0.96, "RPBE": -0.71}, "easiest_top_over_the_lowest_state_in_the_perfect_crystal_eV": {"r²SCAN": -0.11, "PBEsol": -0.21, "RPBE": -0.09}, "easiest_direction_less_the_perfect_crystal_eV": {"r²SCAN": -0.96, "PBEsol": -0.89, "RPBE": -0.94}, "agreement": "The methods agree on the sign. In r²SCAN, PBEsol and RPBE the migration barrier is lower along the boundary. They span 0.07 eV, or 7% of the largest.", "with_the_segregation_energy_counted": {"about": "That difference plus the segregation energy is the change in the activation energy of the flux that this defect carries, while it's dilute and in equilibrium with the perfect crystal. A strongly bound one soon fills its sites, and then gains less. Another defect may carry more.", "easiest_direction_less_the_perfect_crystal_eV": {"r²SCAN": -1.85, "PBEsol": -1.85, "RPBE": -1.66}, "agreement": "The methods agree on the sign. In r²SCAN, PBEsol and RPBE that flux has a lower activation energy along the boundary. They span 0.19 eV, or 10% of the largest."}, "log10_rates": {"about": "The common logarithm of (kT/h) exp(−E/kT), per second, with that migration barrier as E. The prefactor is assumed, and entropies and correlation are left out, so it may be off by a few powers of ten. It's for a defect that is already there.", "at_100_C": {"easiest direction": {"r²SCAN": 2.4, "PBEsol": 2.8, "RPBE": 4.5, "spread": 2.1}, "perfect crystal": {"r²SCAN": -10.6, "PBEsol": -9.3, "RPBE": -8.3, "spread": 2.3}}, "at_400_C": {"easiest direction": {"r²SCAN": 7.3, "PBEsol": 7.5, "RPBE": 8.5, "spread": 1.2}, "perfect crystal": {"r²SCAN": 0.1, "PBEsol": 0.9, "RPBE": 1.4, "spread": 1.3}}}}, "structures": {"of": "B as an interstitial, at the boundary, relaxed in r²SCAN", "cell_A": [[12.2598, 0.0, 0.0], [0.0, 9.1379, 0.0], [0.0, 0.0, 26.415]], "boundary_at_z_A": 13.21, "symbols": "Al Sc Al Al Al Al Sc Al Al Sc Al Al Al Al Sc Al Al Sc Al Al Al Al Sc Al Al Al Sc Al Al Sc Al Al Al Al Sc Al Al Al Sc Al Al Sc Al Al Al Al Sc Al Al Sc Al Al Al Al Sc Al Al Sc Al Al Al Al Sc Al Al Al Sc Al Al Sc Al Al Al Al Sc Al Al Sc Al Al Al Al Sc Al Al Al Sc Al Al Sc Al Al Al Al Sc Al Al Sc Al Al Al Al Sc Al Al Sc Al Al Al Al Sc Al Al Al Sc Al Al Sc Al Al Al Al Sc Al Al Sc Al Al Al Al Sc Al Al Al Sc Al Al Sc Al Al Al Al Sc Al Al Sc Al Al Al Al Sc Al Al Sc Al Al Al Al Sc Al Al Al Sc Al Al Sc Al Al B", "lowest_form_A": [[2.04, 1.54, 0.22], [0.0, 8.48, 0.87], [2.04, 4.02, 1.26], [0.0, 2.27, 1.93], [0.0, 6.84, 24.49], [2.04, 8.59, 25.15], [0.0, 3.91, 25.54], [2.04, 6.11, 26.2], [6.13, 1.54, 0.22], [4.09, 8.48, 0.87], [6.13, 4.02, 1.26], [4.09, 2.27, 1.93], [4.09, 6.84, 24.49], [6.13, 8.59, 25.15], [4.09, 3.91, 25.54], [6.13, 6.11, 26.2], [10.22, 1.54, 0.22], [8.17, 8.48, 0.87], [10.22, 4.02, 1.26], [8.17, 2.27, 1.93], [8.17, 6.84, 24.49], [10.22, 8.59, 25.15], [8.17, 3.91, 25.54], [10.22, 6.11, 26.2], [2.05, 6.92, 2.25], [2.05, 0.45, 2.85], [0.0, 5.02, 2.96], [-0.0, 7.78, 3.82], [2.04, 3.19, 3.87], [-0.0, 1.37, 4.73], [2.05, 5.91, 4.8], [2.04, 8.66, 5.63], [-0.0, 4.09, 5.68], [2.05, 2.26, 6.58], [-0.0, 6.83, 6.58], [-0.0, 0.42, 7.46], [2.05, 5.0, 7.53], [2.05, 7.75, 8.38], [0.0, 3.16, 8.4], [2.04, 1.33, 9.28], [-0.0, 5.88, 9.34], [-0.0, 8.63, 10.18], [2.03, 4.06, 10.32], [2.04, 6.76, 10.94], [-0.0, 2.22, 11.13], [2.03, 0.51, 11.9], [-0.0, 5.14, 12.27], [1.96, 2.98, 12.89], [2.01, 7.56, 13.43], [0.0, 0.77, 14.04], [1.9, 5.03, 14.49], [0.0, 6.96, 15.19], [1.94, 2.35, 15.44], [2.02, 8.76, 16.07], [0.0, 4.2, 16.39], [0.0, 1.38, 17.12], [2.06, 6.01, 17.1], [0.0, 7.79, 18.0], [2.06, 3.25, 18.06], [2.04, 0.49, 18.88], [-0.0, 5.09, 19.0], [2.05, 6.89, 19.83], [0.0, 2.33, 19.85], [0.0, 8.71, 20.74], [2.05, 4.15, 20.79], [2.05, 1.38, 21.62], [-0.0, 5.98, 21.7], [2.05, 7.79, 22.54], [0.0, 3.25, 22.61], [0.0, 0.48, 23.46], [2.05, 5.04, 23.56], [2.05, 2.37, 24.17], [6.13, 6.92, 2.25], [6.13, 0.45, 2.86], [4.09, 5.02, 2.97], [4.09, 7.78, 3.82], [6.13, 3.19, 3.88], [4.09, 1.37, 4.74], [6.13, 5.91, 4.81], [6.13, 8.67, 5.64], [4.09, 4.09, 5.7], [6.13, 2.26, 6.6], [4.09, 6.83, 6.6], [4.09, 0.43, 7.49], [6.13, 5.0, 7.56], [6.13, 7.75, 8.4], [4.08, 3.16, 8.45], [6.13, 1.35, 9.32], [4.09, 5.88, 9.38], [4.09, 8.65, 10.22], [6.13, 4.09, 10.34], [6.13, 6.74, 10.98], [4.08, 2.27, 11.26], [6.13, 0.56, 11.94], [4.03, 5.17, 12.36], [6.13, 3.03, 12.98], [6.13, 7.63, 13.43], [4.04, 0.73, 14.06], [6.13, 5.15, 14.46], [4.06, 6.89, 15.11], [6.13, 2.25, 15.46], [6.13, 8.71, 16.04], [4.06, 4.16, 16.17], [4.07, 1.4, 17.02], [6.13, 5.98, 17.07], [4.08, 7.8, 17.94], [6.13, 3.25, 18.01], [6.13, 0.5, 18.83], [4.1, 5.07, 18.92], [6.13, 6.89, 19.8], [4.09, 2.32, 19.81], [4.1, 8.71, 20.71], [6.13, 4.15, 20.76], [6.13, 1.38, 21.6], [4.09, 5.98, 21.67], [6.13, 7.79, 22.53], [4.09, 3.24, 22.59], [4.09, 0.47, 23.45], [6.13, 5.04, 23.55], [6.13, 2.37, 24.16], [10.22, 6.92, 2.25], [10.22, 0.45, 2.85], [8.17, 5.02, 2.97], [8.17, 7.78, 3.82], [10.21, 3.19, 3.87], [8.17, 1.37, 4.74], [10.21, 5.91, 4.8], [10.21, 8.67, 5.63], [8.17, 4.09, 5.7], [10.21, 2.26, 6.58], [8.17, 6.83, 6.6], [8.17, 0.43, 7.49], [10.21, 5.0, 7.53], [10.21, 7.75, 8.38], [8.18, 3.16, 8.45], [10.22, 1.33, 9.28], [8.17, 5.88, 9.38], [8.17, 8.65, 10.22], [10.22, 4.06, 10.31], [10.22, 6.76, 10.94], [8.18, 2.27, 11.26], [10.22, 0.51, 11.9], [8.23, 5.16, 12.36], [10.29, 2.98, 12.89], [10.26, 7.56, 13.43], [8.22, 0.73, 14.07], [10.36, 5.03, 14.49], [8.2, 6.89, 15.11], [10.33, 2.35, 15.43], [10.25, 8.76, 16.07], [8.2, 4.16, 16.18], [8.2, 1.4, 17.02], [10.21, 6.01, 17.1], [8.18, 7.8, 17.94], [10.2, 3.25, 18.06], [10.22, 0.49, 18.88], [8.16, 5.07, 18.92], [10.2, 6.89, 19.83], [8.17, 2.32, 19.81], [8.17, 8.71, 20.71], [10.21, 4.15, 20.79], [10.21, 1.38, 21.62], [8.17, 5.98, 21.67], [10.21, 7.79, 22.54], [8.17, 3.24, 22.59], [8.17, 0.47, 23.45], [10.21, 5.04, 23.56], [10.21, 2.37, 24.17], [-0.01, 3.38, 14.12]], "top_of_the_easiest_route_A": [[2.04, 1.54, 0.22], [0.0, 8.48, 0.87], [2.04, 4.02, 1.26], [0.0, 2.27, 1.93], [0.0, 6.84, 24.49], [2.04, 8.59, 25.15], [0.0, 3.91, 25.54], [2.04, 6.11, 26.2], [6.13, 1.54, 0.22], [4.09, 8.48, 0.87], [6.13, 4.02, 1.26], [4.09, 2.27, 1.93], [4.09, 6.84, 24.49], [6.13, 8.59, 25.15], [4.09, 3.91, 25.54], [6.13, 6.11, 26.2], [10.22, 1.54, 0.22], [8.17, 8.48, 0.87], [10.22, 4.02, 1.26], [8.17, 2.27, 1.93], [8.17, 6.84, 24.49], [10.22, 8.59, 25.15], [8.17, 3.91, 25.54], [10.22, 6.11, 26.2], [2.05, 6.94, 2.25], [2.05, 0.47, 2.86], [0.01, 5.04, 2.96], [0.01, 7.81, 3.83], [2.05, 3.21, 3.88], [0.02, 1.4, 4.76], [2.06, 5.94, 4.81], [2.06, 8.7, 5.67], [0.02, 4.13, 5.7], [2.06, 2.3, 6.62], [0.02, 6.88, 6.6], [0.04, 0.47, 7.56], [2.06, 5.05, 7.55], [2.05, 7.79, 8.44], [0.02, 3.2, 8.45], [2.08, 1.4, 9.39], [-0.0, 5.94, 9.37], [0.11, 8.73, 10.41], [2.12, 4.06, 10.23], [2.03, 6.6, 10.99], [0.11, 2.53, 11.42], [2.12, 0.95, 12.2], [-0.2, 5.41, 12.41], [3.35, 3.09, 13.41], [2.04, 7.72, 13.31], [-0.12, 0.55, 14.14], [1.94, 5.07, 14.33], [-0.04, 6.86, 15.12], [1.96, 2.2, 15.38], [2.01, 8.67, 16.06], [-0.04, 4.11, 16.2], [-0.04, 1.34, 17.04], [2.01, 5.92, 17.07], [-0.02, 7.75, 17.94], [2.01, 3.19, 17.99], [2.02, 0.44, 18.86], [-0.03, 5.02, 18.92], [2.02, 6.84, 19.8], [-0.02, 2.28, 19.81], [-0.01, 8.67, 20.71], [2.02, 4.11, 20.76], [2.02, 1.35, 21.6], [-0.01, 5.95, 21.68], [2.03, 7.76, 22.53], [-0.01, 3.22, 22.59], [-0.01, 0.46, 23.44], [2.03, 5.03, 23.56], [2.04, 2.35, 24.16], [6.14, 6.94, 2.25], [6.14, 0.47, 2.86], [4.1, 5.04, 2.96], [4.09, 7.81, 3.83], [6.14, 3.21, 3.88], [4.09, 1.4, 4.75], [6.14, 5.94, 4.8], [6.14, 8.7, 5.65], [4.11, 4.13, 5.68], [6.16, 2.29, 6.59], [4.1, 6.87, 6.6], [4.09, 0.46, 7.53], [6.17, 5.05, 7.53], [6.15, 7.82, 8.38], [4.14, 3.2, 8.4], [6.16, 1.37, 9.31], [4.12, 5.93, 9.35], [4.04, 8.63, 10.35], [6.18, 4.16, 10.3], [6.21, 6.86, 10.91], [4.24, 2.28, 11.11], [6.17, 0.55, 11.93], [4.26, 5.45, 12.32], [6.11, 3.05, 12.95], [6.18, 7.58, 13.42], [4.16, 0.5, 14.18], [6.12, 5.11, 14.5], [4.04, 6.83, 15.11], [6.09, 2.22, 15.46], [6.13, 8.66, 16.1], [4.02, 4.1, 16.16], [4.04, 1.34, 17.05], [6.1, 5.93, 17.1], [4.05, 7.74, 17.93], [6.09, 3.2, 18.03], [6.1, 0.45, 18.86], [4.05, 5.01, 18.91], [6.1, 6.84, 19.82], [4.06, 2.28, 19.82], [4.06, 8.67, 20.7], [6.1, 4.11, 20.77], [6.11, 1.35, 21.61], [4.07, 5.95, 21.67], [6.11, 7.76, 22.54], [4.07, 3.22, 22.59], [4.08, 0.45, 23.44], [6.12, 5.02, 23.56], [6.12, 2.35, 24.16], [10.23, 6.94, 2.25], [10.23, 0.47, 2.86], [8.18, 5.04, 2.97], [8.19, 7.81, 3.82], [10.23, 3.21, 3.88], [8.19, 1.4, 4.75], [10.24, 5.94, 4.81], [10.24, 8.71, 5.65], [8.2, 4.13, 5.7], [10.25, 2.3, 6.61], [8.2, 6.88, 6.58], [8.21, 0.48, 7.49], [10.24, 5.05, 7.55], [10.26, 7.83, 8.4], [8.21, 3.21, 8.45], [10.28, 1.4, 9.36], [8.21, 5.95, 9.34], [8.21, 8.73, 10.2], [10.24, 4.16, 10.34], [10.18, 6.87, 10.92], [8.18, 2.32, 11.26], [10.22, 0.6, 11.96], [8.16, 5.25, 12.32], [10.2, 3.07, 13.01], [10.12, 7.61, 13.43], [8.15, 0.67, 14.09], [10.14, 5.13, 14.52], [8.14, 6.85, 15.18], [10.18, 2.22, 15.48], [10.17, 8.67, 16.09], [8.13, 4.09, 16.22], [8.14, 1.34, 17.05], [10.18, 5.94, 17.12], [8.14, 7.75, 17.98], [10.19, 3.2, 18.04], [10.19, 0.45, 18.86], [8.14, 5.02, 18.93], [10.2, 6.85, 19.82], [8.15, 2.28, 19.82], [8.15, 8.68, 20.72], [10.2, 4.11, 20.78], [10.2, 1.35, 21.61], [8.15, 5.95, 21.67], [10.2, 7.76, 22.54], [8.16, 3.22, 22.59], [8.16, 0.45, 23.44], [10.21, 5.02, 23.56], [10.21, 2.35, 24.16], [1.94, 4.43, 12.29]]}, "run_times": ["search for forms and paths on the learned potential PET-MAD (169 atoms): 1,669 s on 16 vCPUs (AMD EPYC).", "r²SCAN relaxations of forms, paths and saddles in the DFT code, 18 runs (109 to 169 atoms): 102 to 2,432 s each on 8 vCPUs (AMD EPYC, Intel Xeon).", "search for forms and paths on the learned potential PET-MAD, 9 runs (109 to 169 atoms): 2 to 738 s each on 8 vCPUs (AMD EPYC, Intel Xeon).", "r²SCAN single point, with a search for lower electronic states, in the DFT code, 9 runs (168 to 169 atoms): 374 to 601 s each on 16 vCPUs (AMD EPYC, Intel Xeon).", "PBEsol stresses of the perfect crystal, for its lattice, in the DFT code (4 atoms): 5 s on 16 vCPUs (AMD EPYC).", "PBEsol single point, with a search for lower electronic states, in the DFT code, 4 runs (169 atoms): 20 to 27 s each on one H100.", "RPBE stresses of the perfect crystal, for its lattice, in the DFT code (4 atoms): 5 s on 16 vCPUs (AMD EPYC).", "RPBE single point, with a search for lower electronic states, in the DFT code, 4 runs (169 atoms): 18 to 31 s each on one H100.", "PBEsol single point, with a search for lower electronic states, in the DFT code (168 atoms): 15 s on one H200.", "RPBE single point, with a search for lower electronic states, in the DFT code (168 atoms): 15 s on one H200.", "r²SCAN single point, with a search for lower electronic states, in the DFT code, 4 runs (108 to 109 atoms): 149 to 314 s each on 8 vCPUs (AMD EPYC, AMD EPYC 9755).", "PBEsol single point, with a search for lower electronic states, in the DFT code, 3 runs (108 to 109 atoms): 80 to 89 s each on 8 vCPUs (AMD EPYC, AMD EPYC 9755).", "RPBE single point, with a search for lower electronic states, in the DFT code, 3 runs (108 to 109 atoms): 88 to 118 s each on 8 vCPUs (AMD EPYC, AMD EPYC 9755)."]}